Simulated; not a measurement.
{"formula": "Tl2SrBe2F8", "space_group": "C2", "property": "orbital make-up of the electronic states", "method": {"name": "r²SCAN+rVV10, with Löwdin's projections of the states", "program": "our DFT code", "known_error": "In our tests on 61 crystals, our DFT code and VASP agreed within 0.05 eV on a centre and 1 point on a share nine times in ten, but another choice of orbitals often changes a share by 10 to 60% of itself, and typically moves a centre by 0.1 eV, or by 0.3 for an early metal's d and 0.7 for a metal's p."}, "notes": ["Our DFT code projects the states on free atoms' orbitals, made orthogonal by Löwdin's method, and our own script averages over energy, so counts and shares are approximate.", "A shell's centre is the mean energy of the middle 80% of its filled states, over all its element's atoms, and its marks are the means around their 10% and 90% points. Its count includes its share of the bonds, so a formally empty shell has one too.", "What a shell has below the lowest energy that is counted, as in the 2s bands of N, O and F, is left out, so its count can be short.", "Energies are from the valence-band top, and states are counted down to −12 eV, or −17 for Tl 6s. A shell may have gaps between its marks, so its centre is a mean and needn't be a level. Weight in a distant band can pull a mark far out, and the centre too.", "The shares of the highest filled and the lowest empty state are means over any states that are degenerate with them. Those within 0.3 eV can differ, since a flatter band nearby can outweigh that state.", "The rest of the states lies in shells that aren't named, such as most elements' outer s, or in no orbital, as between the atoms. Most metals' empty p shells aren't projected on, so their neighbours' counts and shares take in part of that weight.", "The empty d shell of Sr is projected on for the shares, and not for the counts.", "The d shell of Sr is wide enough to take in part of the neighbours' states, so its weight in the filled states can be too high.", "These states are calculated without spin–orbit coupling, which would split Tl 6p.", "The remaining notes are on the crystal's structure and ground state.", "Without spin–orbit coupling, the gap in r²SCAN+rVV10 of a halide of Tl or Pb is typically about 10% too narrow.", "With spin–orbit coupling a gap in r²SCAN+rVV10 is usually too narrow, so it needn't be nearer the real one than the gap without."], "values": {"filled_shells": {"Tl 6s": {"electrons_per_atom": 1.8, "centre_eV": -1.53, "lower_mark_eV": -4.8, "upper_mark_eV": -0.1}, "Tl 6p": {"electrons_per_atom": 0.5, "centre_eV": -3.12, "lower_mark_eV": -4.7, "upper_mark_eV": -0.8}, "F 2p": {"electrons_per_atom": 5.6, "centre_eV": -2.82, "lower_mark_eV": -4.5, "upper_mark_eV": -1.7}}, "shares_within_0.3_eV_of_the_valence_band_top_percent": {"Tl 6s": 67, "F 2p": 29, "Tl 6p": 2, "the rest": 2}, "shares_within_0.3_eV_of_the_conduction_band_bottom_percent": {"Tl 6p": 80, "F 2p": 8, "Sr 4d": 3, "Tl 6s": 2, "the rest": 8}, "shares_of_the_highest_filled_state_percent": {"Tl 6s": 69, "F 2p": 28, "Tl 6p": 1, "the rest": 1}, "shares_of_the_lowest_empty_state_percent": {"Tl 6p": 81, "F 2p": 8, "Sr 4d": 3, "the rest": 8}}, "structure": {"cell": {"a": 9.433, "b": 5.433, "c": 7.853, "beta": 113.12}, "sites": [["Tl", "4c", 0.2051, 0, 0.615], ["Sr", "2a", 0, 0.0402, 0], ["Be", "4c", 0.1041, 0.4926, 0.8141], ["F", "4c", 0.0042, 0.2722, 0.2788], ["F", "4c", 0.0124, 0.7351, 0.7695], ["F", "4c", 0.1699, 0.4359, 0.0247], ["F", "4c", 0.2377, 0.4965, 0.7471]], "relaxed_in": "r²SCAN+rVV10", "starting_structure": "a guess, made by putting other elements into another crystal's structure, and relaxing or resizing it with learned potentials"}, "ground_state": {"method": "r²SCAN+rVV10", "program": "our DFT code", "energy_above_hull_meV_per_atom": 0, "magnetic_order": "none"}, "run_times": {"this_property": ["Our DFT code, r²SCAN+rVV10 single point with density of states, 2 runs (13 atoms, 144 k-points, 1,352-point k-mesh for the density of states): 63 to 80 s each on 16 vCPUs (Intel Xeon).", "Of these, the runs added for the analysis of the shells (methods run: r²SCAN+rVV10) used 17 vCPU-minutes.", "Of these, the runs added for the analysis of the band edges (methods run: r²SCAN+rVV10) used 21 vCPU-minutes.", "A calculation may also rest on runs that weren't added for it."]}}